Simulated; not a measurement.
{"film": "amorphous Ga–Zn oxide (Ga:Zn = 1:5)", "defect": "an oxygen vacancy", "series": "Oxygen vacancies in amorphous Ga–Zn oxide (Ga:Zn = 1:5), from site to site", "method": "Plane-wave PAW DFT in our DFT code, at the one k-point (¼, ¼, ¼) and at the film's own fixed lattice. r²SCAN found the structures, with the middle of a smooth cutoff at 330 eV in the searches and then at 540 eV. HSE06, DD-PBE0 and HISS are single points at those structures, at 510 eV. DD-PBE0 has 1/ε∞ = 0.288 of exact exchange, by the film's calculated ε∞, and HISS is a double range-separated hybrid. An even number of electrons was relaxed without spin, and then tested for a lower magnetic state in r²SCAN, but in the hybrids only at saddles with a narrow gap. \"HSE06, relaxed\" is no single point, but has each structure converged again in HSE06. At each charge DFT relaxed starting structures about the site, and for a full shell that stayed there a learned potential proposed more. The lowest form at the site was taken, which needn't be the lowest in the cell. Where hops were searched, it then settled, step by step, into any lower minimum that it reaches with its electrons kept, either over less than 0.2 eV or, if that minimum is no hop away, by a way no higher than its lowest hop. Values are for the settled form unless they say otherwise. A vacancy lies at that O site of the perfect film which is left over when all O are matched to those by the least movement, so it can move while trapped electrons stay on some of the same metals. An ionised one often settles at another site, and its main level then includes that move. Annealing, which wasn't done, would let an ionised one find lower sites and the glass close up further about it, and so raise its levels. A hop moves an O or H by over 1.5 Å to another site, or changes what an H is bonded to. It keeps any trapped electrons at every minimum and saddle on its way, and in r²SCAN has a barrier back of at least 0.15 eV. Its barrier is r²SCAN's highest saddle over the start, with no zero-point energy or correction for images. Where it has several, those within 0.1 eV of that one were tested too, and some lower ones, as where its prefactor is large. Its rate adds the waiting time over any of them that lengthens the wait by a quarter or more in some method. An untested one may still be the slowest. A rate is along that one way, and counts no time in any minimum but the start. A hop's end may fall further. A single hop may be undone, so these aren't the activation energies of diffusion. Climbing-image nudged elastic bands (NEBs) ran towards the likeliest neighbouring minima. A saddle was sought at each hump, and any that converged was relaxed down both sides, until saddles, or NEBs with no hump, joined the two ends, or a few rounds had run. The lowest hops found are given, with each sort of end in turn. Rates are from harmonic transition-state theory with quantum modes and no thermal expansion, times Skodje and Truhlar's tunnelling factor for a parabolic barrier. A prefactor is one saddle's rate divided by exp(−barrier/kT), so it includes the zero-point energy, which the barrier leaves out. Every method's rate has r²SCAN's prefactor, in which any other mode within 15 cm⁻¹ of zero counts as 15. The modes are the whole cell's, at the lower cutoff. Structures and charges are r²SCAN's. In, Ga and Zn count as bonded to O within 2.65, 2.35 and 2.5 Å, and to H within 2.45, 2.2 and 2.25. A bond to O is broken or made if it passes that by 0.15 Å on both sides. Coordinates are in Å from the O, the vacant site, the H or the middle of two H.", "film's_making": "The film is modelled by 7 cubic, periodic and stoichiometric cells of 150 atoms, with no surface and no hydrogen of their own. A learned potential cooled each from a melt, at 30 K/ps from 1,900 to 700 K, at no pressure. Most compositions were cooled more slowly, but those like this one then tend to crystallise. 1 more of this film's cells was dropped for beginning to crystallise. r²SCAN relaxed the cells to zero pressure, though a cube keeps a shear stress of about 1 GPa, and aged them: it put a vacancy (neutral, and +2) or a proton at each O, or a hydride beside each metal atom, relaxed, undid that and relaxed again, and kept any form that was over 0.04 eV lower with no O–O or metal–metal bond. A wider search can still find lower ones. A sputtered or ALD film isn't made so, and its structure may differ.", "known_errors": "At 34 sites r²SCAN's search was repeated with twice the effort and another seed. Of their 50 lowest barriers, 37 stayed within 0.05 eV. The rest moved by a median of 24%, and three several-fold, mostly as the defect began in another form. At the full cutoff and with opposite finite differences, 12 hops' r²SCAN prefactors moved by 0.08 of a decade (root mean square; 20%), but the harmonic approximation itself wasn't tested. Converged again in cells eight times as large, in r²SCAN at the lower cutoff, 61 barriers moved by 0.10 eV (root mean square; 12% of their mean), and most where the defect rearranges the film widely. Nine more had saddles whose filled level lay over r²SCAN's conduction edge or within 0.3 eV of it, and at least four of those ionised. Even with their electrons kept at the defect, the nine fell by 25% on average (17% in HSE06 at those structures), and two by over 75%. At the same structures, 31 r²SCAN barriers differed in VASP by 0.05 eV (root mean square; 6%). Against the RPA at the same structures, 36 barriers of defects with H were on average 12% lower in r²SCAN, and 7 to 8% in HSE06 and DD-PBE0, while HISS's scattered by 12%. For 24 of bare vacancies, the root mean square difference was 5% in HSE06 and DD-PBE0, 10% in r²SCAN and 14% in HISS. ", "lab_check": "We found no measured barrier or rate that is known to be this defect's, so these values are unchecked. Models of films' anneals and transistors' drift that were built on like calculations have missed their tests against measurements.", "cell": {"atoms": "Ga12 Zn60 O78", "side_Å": 12.46, "film's_density_g/cm³": 5.27}, "site": "cell 4, site 96 (Ga2Zn), an O that was chosen at random, apart from its cell's others", "charges": [{"charge": "+2", "start": {"vacant_O_site_in_the_perfect_film": {"its_metals_(and_how_many_O_each_has)": "Ga at 1.86 Å (4 O), Ga at 1.87 Å (4 O), Zn at 2.06 Å (4 O)", "Bader_charge_e": -1.33, "electron's_potential_energy_over_the_mean_at_O_eV": -0.05}}, "search": "12 relaxations at neighbouring places, 20 NEBs and 20 saddles", "hops": [{"hop": "the vacancy moves", "saddles_on_the_way": 2, "at_the_highest": "a rearrangement on the way", "film's_change": {"furthest_move": "O by 2.71 Å", "move_over_0.5_Å": "5 O, 1 Ga and 7 Zn", "bonds_broken": "1 Ga–O and 5 Zn–O", "bonds_made": "3 Ga–O and 4 Zn–O"}, "saddle": {"its_unstable_mode_moves_most": "O", "moving_O's_metals": "Zn at 1.87 Å (4 O), Zn at 1.93 Å (4 O), Zn at 1.93 Å (4 O)", "atoms_within_3.5_Å_of_the_moving_O_xyz": "O 0.00 0.00 0.00; Zn -0.60 -0.53 1.69; Zn 1.86 0.18 -0.48; Zn -1.11 -0.30 -1.55; Zn -0.29 2.68 0.99; O -1.51 1.20 2.14; O 2.22 -1.83 -0.81; O -2.44 -1.68 -1.07; O 2.72 1.32 0.89; O 1.91 1.02 -2.32; O -0.06 -1.19 -3.04; O -2.51 0.97 -1.89; Ga 1.15 -2.21 -2.22; O 0.30 3.35 -0.75", "imaginary_wavenumber_cm⁻¹": 41}, "end": {"metals_about_the_emptied_site": "Zn4"}, "end_over_the_start_eV": {"r²SCAN": -0.99, "HSE06": -1.1, "DD-PBE0": -1.13, "HISS": -1.18, "HSE06, relaxed": -1.09}, "barrier_eV": {"r²SCAN": 0.65, "HSE06": 0.66, "DD-PBE0": 0.66, "HISS": 0.64, "HSE06, relaxed": 0.66}, "barrier's_range_across_methods": {"eV": 0.02, "percent_of_their_mean": 3}, "zero-point_change_eV": 0.03, "rates": {"100 °C": {"prefactor_THz": 0.2, "log10_of_the_rate_per_second": {"r²SCAN": 2.6, "HSE06": 2.4, "DD-PBE0": 2.4, "HISS": 2.6, "HSE06, relaxed": 2.3}, "range_in_decades": 0.3}, "250 °C": {"prefactor_THz": 0.23, "log10_of_the_rate_per_second": {"r²SCAN": 5.1, "HSE06": 5.0, "DD-PBE0": 5.0, "HISS": 5.2, "HSE06, relaxed": 5.0}, "range_in_decades": 0.2}, "400 °C": {"prefactor_THz": 0.25, "log10_of_the_rate_per_second": {"r²SCAN": 6.5, "HSE06": 6.4, "DD-PBE0": 6.5, "HISS": 6.6, "HSE06, relaxed": 6.4}, "range_in_decades": 0.2}}}, {"hop": "the vacancy moves", "saddles_on_the_way": 3, "at_the_highest": "a rearrangement on the way", "film's_change": {"furthest_move": "O by 2.38 Å", "move_over_0.5_Å": "3 O, 2 Ga and 2 Zn", "bonds_broken": "1 Ga–O and 2 Zn–O", "bonds_made": "1 Ga–O and 2 Zn–O"}, "saddle": {"its_unstable_mode_moves_most": "O", "moving_O's_metals": "Ga at 1.80 Å (3 O), Zn at 2.02 Å (4 O), Ga at 2.30 Å (4 O), Zn at 2.35 Å (4 O)", "atoms_within_3.5_Å_of_the_moving_O_xyz": "O 0.00 0.00 0.00; Ga -0.92 0.46 1.48; Zn 1.02 -1.12 -1.34; Ga 1.91 1.29 -0.01; Zn -1.94 -0.72 -1.13; O -1.20 2.22 1.32; O 2.77 -0.07 -0.82; O 1.07 2.67 -0.82; O 1.74 -2.49 -0.15; O -1.48 -0.25 3.00; O 1.10 -0.73 -3.18", "imaginary_wavenumber_cm⁻¹": 149}, "end": {"metals_about_the_emptied_site": "GaZn2"}, "end_over_the_start_eV": {"r²SCAN": 0.41, "HSE06": 0.47, "DD-PBE0": 0.46, "HISS": 0.45, "HSE06, relaxed": 0.47}, "barrier_eV": {"r²SCAN": 0.81, "HSE06": 0.88, "DD-PBE0": 0.91, "HISS": 0.99, "HSE06, relaxed": 0.88}, "barrier's_range_across_methods": {"eV": 0.19, "percent_of_their_mean": 21}, "zero-point_change_eV": -0.03, "rates": {"100 °C": {"prefactor_THz": 0.81, "log10_of_the_rate_per_second": {"r²SCAN": 1.0, "HSE06": 0.1, "DD-PBE0": -0.4, "HISS": -1.5, "HSE06, relaxed": 0.1}, "range_in_decades": 2.5}, "250 °C": {"prefactor_THz": 0.73, "log10_of_the_rate_per_second": {"r²SCAN": 4.1, "HSE06": 3.4, "DD-PBE0": 3.1, "HISS": 2.3, "HSE06, relaxed": 3.4}, "range_in_decades": 1.8}, "400 °C": {"prefactor_THz": 0.69, "log10_of_the_rate_per_second": {"r²SCAN": 5.8, "HSE06": 5.3, "DD-PBE0": 5.0, "HISS": 4.4, "HSE06, relaxed": 5.3}, "range_in_decades": 1.4}}}, {"hop": "the vacancy moves", "saddles_on_the_way": 2, "film's_change": {"furthest_move": "O by 1.69 Å", "move_over_0.5_Å": "2 O, 2 Ga and 1 Zn", "bonds_broken": "2 Ga–O and 2 Zn–O", "bonds_made": "2 Ga–O and 1 Zn–O"}, "saddle": {"its_unstable_mode_moves_most": "O", "moving_O's_metals": "Ga at 1.78 Å (3 O), Zn at 1.97 Å (4 O), Zn at 2.07 Å (4 O)", "atoms_within_3.5_Å_of_the_moving_O_xyz": "O 0.00 0.00 0.00; Ga -0.57 -1.67 -0.27; Zn 0.38 1.52 -1.19; Zn 0.47 1.06 1.71; O 1.37 2.28 0.37; O -1.25 -2.36 1.23; O -0.34 -2.25 -1.94; Ga -2.67 1.22 -0.60; Ga 2.41 -0.48 -1.76; O 1.36 0.64 -2.67; O -1.32 2.47 -1.47; O 0.26 -0.06 3.24; O -2.45 1.92 1.04", "imaginary_wavenumber_cm⁻¹": 112}, "end": {"metals_about_the_emptied_site": "Ga2Zn"}, "end_over_the_start_eV": {"r²SCAN": 0.39, "HSE06": 0.39, "DD-PBE0": 0.39, "HISS": 0.42, "HSE06, relaxed": 0.39}, "barrier_eV": {"r²SCAN": 1.08, "HSE06": 1.13, "DD-PBE0": 1.15, "HISS": 1.21, "HSE06, relaxed": 1.13}, "barrier's_range_across_methods": {"eV": 0.13, "percent_of_their_mean": 12}, "zero-point_change_eV": 0.0, "rates": {"100 °C": {"prefactor_THz": 0.42, "log10_of_the_rate_per_second": {"r²SCAN": -2.9, "HSE06": -3.6, "DD-PBE0": -3.9, "HISS": -4.7, "HSE06, relaxed": -3.7}, "range_in_decades": 1.8}, "250 °C": {"prefactor_THz": 0.43, "log10_of_the_rate_per_second": {"r²SCAN": 1.2, "HSE06": 0.7, "DD-PBE0": 0.5, "HISS": 0.0, "HSE06, relaxed": 0.7}, "range_in_decades": 1.3}, "400 °C": {"prefactor_THz": 0.43, "log10_of_the_rate_per_second": {"r²SCAN": 3.6, "HSE06": 3.2, "DD-PBE0": 3.0, "HISS": 2.6, "HSE06, relaxed": 3.2}, "range_in_decades": 1.0}}}]}, {"charge": "0", "start": {"vacant_O_site_in_the_perfect_film": {"its_metals_(and_how_many_O_each_has)": "Ga at 1.86 Å (4 O), Ga at 1.87 Å (4 O), Zn at 2.06 Å (4 O)", "Bader_charge_e": -1.33, "electron's_potential_energy_over_the_mean_at_O_eV": -0.05}, "trapped_electrons": {"of_the_highest_filled_level": "Ga with 3 O has 16% (and gains 0.62 e), Ga with 3 O has 16% (and gains 0.58 e)", "closest_of_those_metals": "Ga–Ga at 2.51 Å, against 3.00 in the perfect film"}}, "search": "13 relaxations at neighbouring places, 18 NEBs and 18 saddles", "ionising": "It can give electrons to the conduction band. In r²SCAN the lowest such way found has its top 1.35 eV over the start. That is only an upper bound, and has no rate, since the band lies well over its true edge at this k-point.", "hops": [{"hop": "the vacancy moves", "saddles_on_the_way": 2, "at_the_highest": "a rearrangement on the way", "film's_change": {"furthest_move": "O by 2.40 Å", "move_over_0.5_Å": "2 O, 1 Ga and 1 Zn", "bonds_broken": "2 Zn–O", "bonds_made": "1 Ga–O"}, "saddle": {"its_unstable_mode_moves_most": "O", "moving_O's_metals": "Ga at 1.85 Å (3 O), Zn at 1.87 Å (4 O), Ga at 2.17 Å (4 O)", "atoms_within_3.5_Å_of_the_moving_O_xyz": "O 0.00 0.00 0.00; Ga 1.19 -1.09 0.91; Zn -0.79 1.64 0.40; Ga -1.37 -1.23 1.16; O -2.04 0.49 1.60; O -1.46 -2.27 -0.35; O 1.95 -1.89 -0.63; Zn 0.14 -2.52 -1.38; O 2.60 0.03 1.42; O 0.22 2.36 2.06; Zn 2.06 1.93 1.46; Zn 1.13 2.58 -1.98", "imaginary_wavenumber_cm⁻¹": 89}, "end": {"trapped_electrons": {"of_the_highest_filled_level": "Ga with 3 O has 20% (and gains 0.75 e), Zn with 3 O has 17% (and gains 0.37 e)", "closest_of_those_metals": "Ga–Zn at 2.53 Å, against 3.70 in the perfect film"}, "metals_about_the_emptied_site": "GaZn3"}, "end_over_the_start_eV": {"r²SCAN": 0.94, "HSE06": 1.01, "DD-PBE0": 0.98, "HISS": 0.94, "HSE06, relaxed": 1.0}, "barrier_eV": {"r²SCAN": 1.2, "HSE06": 1.26, "DD-PBE0": 1.28, "HISS": 1.38, "HSE06, relaxed": 1.26}, "barrier's_range_across_methods": {"eV": 0.18, "percent_of_their_mean": 14}, "zero-point_change_eV": 0.0, "other_saddles_that_slow_it": [{"over_r²SCAN's_highest_eV": {"r²SCAN": 0.0, "HSE06": 0.0, "DD-PBE0": -0.02, "HISS": -0.07}, "imaginary_wavenumber_cm⁻¹": 47, "zero-point_change_eV": 0.03, "prefactor_THz": {"100 °C": 0.47, "250 °C": 0.55, "400 °C": 0.59}}], "rates": {"100 °C": {"prefactor_THz": 1.2, "log10_of_the_rate_per_second": {"r²SCAN": -4.7, "HSE06": -5.4, "DD-PBE0": -5.6, "HISS": -6.7, "HSE06, relaxed": -5.4}, "range_in_decades": 2.0}, "250 °C": {"prefactor_THz": 1.2, "log10_of_the_rate_per_second": {"r²SCAN": 0.0, "HSE06": -0.5, "DD-PBE0": -0.6, "HISS": -1.4, "HSE06, relaxed": -0.5}, "range_in_decades": 1.4}, "400 °C": {"prefactor_THz": 1.2, "log10_of_the_rate_per_second": {"r²SCAN": 2.6, "HSE06": 2.2, "DD-PBE0": 2.1, "HISS": 1.6, "HSE06, relaxed": 2.2}, "range_in_decades": 1.1}}, "notes": ["Its rates count the other saddle given too, while the barrier and the prefactor beside them are those of r²SCAN's highest alone. A height over it is from single points at both saddles, as the search left them, with spin tested only at a narrow gap. Relaxed HSE06 takes HSE06's."]}]}], "note_on_the_runs": "A run of rough relaxations has up to four, with the time of all and the steps of the longest.", "run_times": ["rough r²SCAN relaxations of a search, in our DFT code, 7 runs (149 atoms): 264 to 538 s each on 4 vCPUs (AMD EPYC, Intel Xeon).", "rough r²SCAN bands, with their saddles and descents, in our DFT code, 23 runs (149 atoms): 164 to 2,255 s each on 8 vCPUs (AMD EPYC, Intel Xeon).", "rough r²SCAN bands, with their saddles and descents, in our DFT code, 15 runs (149 atoms): 213 to 2,134 s each on 4 vCPUs (AMD EPYC, Intel Xeon).", "r²SCAN saddle search and single point, in our DFT code, 5 runs (149 atoms): 159 to 588 s each on 8 vCPUs (AMD EPYC, Intel Xeon).", "single points in HSE06, DD-PBE0, HISS, with the search for lower states, in our DFT code, 8 runs (149 atoms): 36 to 62 s each on one H100.", "HSE06 saddle search and single point, in our DFT code, 4 runs (149 atoms): 23 to 39 s each on one H100.", "r²SCAN relaxation and single point, in our DFT code, 4 runs (149 atoms): 149 to 194 s each on 8 vCPUs (AMD EPYC, Intel Xeon).", "HSE06 relaxation and single point, in our DFT code, 4 runs (149 atoms): 19 to 30 s each on one H100.", "the whole cell's rough r²SCAN force constants, by finite differences, in our DFT code, 6 runs (149 atoms): 8,622 to 20,278 s each on 4 vCPUs (AMD EPYC, Intel Xeon).", "the whole cell's rough r²SCAN force constants, by finite differences, in our DFT code, 2 runs (149 atoms): 147 to 148 s each on one H100.", "single points in r²SCAN, HSE06, DD-PBE0, HISS, with the search for lower states, in our DFT code, 4 runs (149 atoms): 36 to 53 s each on one H100."]}